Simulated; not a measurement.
{"property": "cleavage with guests", "host": "Al", "host_structure": "fcc", "plane": "(1 1 1)", "guest": "Ir on Al sites", "coverage": "3.63 per nm², which is 1 in 4 of the plane's own cells", "series": ["The cleavage of fcc Al on (1 1 1), with guests on Al sites, 1 in 4 cells", "The cleavage of fcc Al on (1 1 1), with Ir on Al sites"], "definition": "The guests lie in an ordered sheet at the cut. The work of separation is the energy to part the crystal at a cut, per unit area, and so is the sum of the two new faces' energies. The rigid one moves the two sides apart with no atom relaxed, and the traction is its slope with the opening. The relaxed work's change for each guest is the guest's energy on the new face less that in the crystal, which is the segregation energy in Rice and Wang's theory of embrittlement. A negative one weakens the crystal. The number of guests is fixed, as in a fast fracture, and every cell is neutral. The relaxed work takes them from their lowest form in the crystal to their lowest on a face, and the rigid one parts the crystal as it has relaxed around them. The rigid values are those of one cut. The cut one layer further along, or one that leaves the guests on the other half, can be weaker. Other defects of the same atoms in the crystal, such as an interstitial guest beside a vacancy, weren't searched, and may be lower. The z axis is the plane's normal, so a slab's upper face is (1 1 1).", "method": "r²SCAN in VASP 6.6.1 (a patched build), on 28 sites that are 16.1 Å thick, in a cell of 5.64 × 5.64 Å at 60°, with about 12.5 Å of vacuum once they're apart. The learned potential PET-MAD ranked the plane's cuts, of which r²SCAN's lowest was taken, and searched the clean faces for a reconstruction in this cell. It then relaxed the guest from the faces' outermost Al sites, and from each sort of Al site in the crystal, in 22 relaxations. r²SCAN relaxed the lowest forms, and every value and structure here is DFT's. In the crystal the plane's lattice and the cell's lean were held, and its height relaxed on the coarser mesh, so the traction at no opening isn't quite zero. Moments were tried with the guest in the crystal and on a face. Proposed forms in which a layer peels off, or a whole dense plane of a clean face slides onto other sites, were left out, since in a metastable crystal they begin another phase. The slab's middle, with 4 of its atoms, was held as in the crystal. The rest was relaxed on 48 k-points, and the energy is on 121 k-points, with Methfessel–Paxton smearing of 0.4 eV and, where its faces differ, a dipole correction. A relaxation had that only if the slab has a gap and its two vacuum levels differ by over 1 eV. The closed cell has the same points in the plane, and its cut was opened by lengthening its third vector, with fewer points along that as it opens, which can move the curve's tail by up to 3% of the work. All values are from plane waves to 600 eV and the PAW datasets Al and Ir_sv_GW. Stresses were corrected for the basis's Pulay stress. The clean cells were run without spin. PBEsol, RPBE and r²SCAN+rVV10 repeated the key energies, and the traction at r²SCAN's peak, as single points on its structures, strained to their own lattices, but for r²SCAN+rVV10, which is on r²SCAN's. The other functionals had the starting moments of r²SCAN's magnetic states, and tried no others. Bader's charges are from critic2. Neighbours are listed out to 3.44 Å, or to 1.22 times the nearest one's distance if that is more, and gaps are those on the k-mesh. There is no spin–orbit coupling, zero-point motion or temperature.", "known_errors": "On the cases calculated so far, the main method missed its check against published measurements, most of them taken from abstracts or at second hand: against solutes' measured enthalpies of segregation to elements' surfaces, the sign was right in 63 of 69. The size was off by 85% (0.33 eV) at the median of 30, and typically 1.7 times the measured one, and the order was right in 87% of the pairs whose measurements differ by over 30%. In a few tests, a finer k-mesh, a thicker slab or single points in a second code, our DFT code, moved a guest's change in the relaxed work by about 0.01 eV, or under 1% of its cell's work. A harder search of 9 random cases moved none by over 0.01 eV. Those forms are included, but a face, or a guest on a site, may have a lower one too. The changes in the rigid work and the traction depend far more on the guest's form, and on how it lies to the cut: with N in AlN, two equally low forms give the first as 0.0 and −1.0 eV. ", "change_in_the_relaxed_work_eV_per_guest": {"r2SCAN": 0.22, "PBEsol": 0.31, "RPBE": 0.22, "r2SCAN+rVV10": 0.28}, "agreement_on_that_change": "The methods agree on the sign. They span 0.09 eV, or 35% of their mean size.", "change_in_the_relaxed_work_percent": {"r2SCAN": 6.8, "PBEsol": 9.1, "RPBE": 8.1, "r2SCAN+rVV10": 7.3}, "change_in_the_rigid_work_eV_per_guest": {"r2SCAN": 0.56, "PBEsol": 0.69, "RPBE": 0.56, "r2SCAN+rVV10": 0.63}, "change_in_the_peak_traction_percent": {"r2SCAN": 22.7, "PBEsol": 28.4, "RPBE": 26.2, "r2SCAN+rVV10": 23.0}, "agreement_on_the_traction's_change": "The methods agree on the sign. They span 5.7 percentage points, or 23% of their mean size.", "relaxed_work_of_separation_J_per_m2": {"with_guests": {"r2SCAN": 2.02, "PBEsol": 2.13, "RPBE": 1.637, "r2SCAN+rVV10": 2.37}, "clean": {"r2SCAN": 1.89, "PBEsol": 1.954, "RPBE": 1.514, "r2SCAN+rVV10": 2.2}}, "peak_traction_GPa": {"with_guests": {"r2SCAN": 16.7, "PBEsol": 15.6, "RPBE": 13.6, "r2SCAN+rVV10": 17.2}, "clean": {"r2SCAN": 13.6, "PBEsol": 12.1, "RPBE": 10.8, "r2SCAN+rVV10": 14.0}}, "cut": {"bonds_broken_in_the_cell": "12 Al–Al of 2.82 Å", "outermost_atoms": "4 Al on both faces", "gap_between_its_atomic_planes_ang": 2.3}, "perfect_crystal_r2SCAN": {"space_group": "Fm-3m (225)", "conventional_cell_to_which_the_indices_refer": {"a_ang": 3.988}, "atoms": [{"element": "Al", "neighbours_ang": "12 Al at 2.820", "bader_charge_e": 0.0}]}, "guest_in_the_crystal_r2SCAN": {"distance_from_the_cut's_middle_ang": 1.09, "neighbours_ang": "6 Al at 2.720, 6 Al at 2.820", "bader_charge_e": -3.81, "expansion_along_the_normal_on_the_coarser_mesh_ang": -0.19, "that_on_the_finer_mesh_estimated_from_its_remaining_stress_ang": -0.15, "starts_on_the_coarser_mesh": [{"start": "one of the search's", "ended": "as the one given"}], "structure": {"cell_ang": [[5.64, 0.0, 0.0], [2.82, 4.884, 0.0], [-2.82, -1.628, 15.93]], "atoms_ang": ["Al 1.410 0.814 1.140", "Al 2.828 1.633 3.362", "Al 4.230 2.442 5.672", "Al 5.637 3.254 7.974", "Al 7.050 4.070 10.266", "Al 8.469 4.889 12.607", "Al 2.829 3.251 1.048", "Al 4.230 4.061 3.362", "Al 5.637 4.886 5.681", "Al 7.050 5.702 7.974", "Al 8.468 6.508 10.293", "Al 9.870 7.317 12.607", "Al 11.280 8.141 14.793", "Al 4.230 0.824 1.048", "Al 5.632 1.633 3.362", "Al 7.050 2.438 5.681", "Al 8.463 3.254 7.974", "Al 9.870 4.079 10.293", "Al 11.272 4.889 12.607", "Al 12.690 5.699 14.793", "Al 5.632 3.251 1.048", "Al 7.050 4.070 3.389", "Al 8.463 4.886 5.681", "Al 9.870 5.699 7.982", "Al 11.272 6.508 10.293", "Al 12.690 7.327 12.514", "Al 14.100 8.141 14.793", "Ir 9.870 5.699 14.793"]}}, "guest_on_a_face_r2SCAN": {"face": "upper", "height_over_the_host's_outermost_atom_ang": -0.32, "neighbours_ang": "3 Al at 2.541, 6 Al at 2.838", "bader_charge_e": -3.21, "work_function_eV": {"upper_face": 4.28, "lower_face": 4.04}, "starts_on_the_coarser_mesh": [{"start": "one of the search's", "ended": "as the one given"}], "structure": {"cell_ang": [[5.64, 0.0, 0.0], [2.82, 4.884, 0.0], [0.0, 0.0, 26.3]], "atoms_ang": ["Al 1.408 0.813 6.208", "Al 2.819 1.627 8.531", "Al 4.229 2.441 10.832", "Al 5.639 3.255 13.158", "Al 7.049 4.069 15.442", "Al 8.454 4.881 17.776", "Al 2.820 3.254 6.213", "Al 4.229 4.069 8.531", "Al 5.636 4.884 10.843", "Al 7.049 5.697 13.158", "Al 8.469 6.505 15.469", "Al 9.869 7.330 17.776", "Al 11.297 8.129 20.039", "Al 4.229 0.814 6.213", "Al 5.638 1.627 8.531", "Al 7.049 2.438 10.843", "Al 8.459 3.255 13.158", "Al 9.869 4.081 15.469", "Al 11.283 4.881 17.776", "Al 12.689 5.718 20.039", "Al 5.637 3.254 6.213", "Al 7.049 4.069 8.532", "Al 8.461 4.884 10.843", "Al 9.869 5.697 13.158", "Al 11.268 6.505 15.469", "Al 12.689 7.325 17.673", "Al 14.080 8.129 20.039", "Ir 9.869 5.697 19.722"]}}, "clean_slab_r2SCAN": {"work_function_eV": 4.08, "largest_move_from_the_crystal's_sites_ang": 0.04}, "rigid_opening_with_guests_r2SCAN": {"columns": ["opening_ang", "energy_J_per_m2", "traction_GPa"], "rows": ["0 | 0.0 | -0.5", "0.25 | 0.193 | 13.6", "0.45 | 0.504 | 16.6", "0.49 | 0.57 | 16.7", "0.65 | 0.833 | 15.8", "0.9 | 1.188 | 12.4", "1.4 | 1.648 | 6.66", "2.2 | 1.995 | 2.72", "apart | 2.221 | –"]}, "rigid_opening_clean_r2SCAN": {"columns": ["opening_ang", "energy_J_per_m2", "traction_GPa"], "rows": ["0 | 0.0 | 0.33", "0.25 | 0.172 | 11.3", "0.45 | 0.427 | 13.6", "0.65 | 0.695 | 12.9", "0.9 | 0.986 | 10.3", "1.4 | 1.387 | 5.84", "2.2 | 1.692 | 2.41", "apart | 1.893 | –"]}, "run_times": ["r²SCAN relaxation of the crystal, in VASP (1 atoms): 97 s on 16 vCPUs (AMD EPYC).", "a search of cuts and their faces on the learned potential PET-MAD (7 atoms): 77 s on 16 vCPUs (AMD EPYC).", "r²SCAN relaxation of a slab, in VASP (7 atoms): 46 s on 16 vCPUs (AMD EPYC).", "r²SCAN relaxation of a slab, from a shake, in VASP (7 atoms): 198 s on 16 vCPUs (AMD EPYC).", "a search of faces in a wider cell on the learned potential PET-MAD (28 atoms): 206 s on 16 vCPUs (AMD EPYC).", "r²SCAN relaxation of a slab, in VASP, 2 runs (28 atoms): 111 to 363 s each on 32 vCPUs (AMD EPYC).", "r²SCAN relaxation of a slab, from a shake, in VASP (28 atoms): 769 s on 32 vCPUs (AMD EPYC).", "a search of a guest's sites on the learned potential PET-MAD (28 atoms): 58 s on 16 vCPUs (AMD EPYC).", "r²SCAN single point of the closed cell, in VASP, 3 runs (28 atoms): 97 to 358 s each on 32 vCPUs (AMD EPYC, Intel Xeon).", "r²SCAN single point of a slab, in VASP, 4 runs (28 atoms): 180 to 1,988 s each on 32 vCPUs (AMD EPYC, Intel Xeon).", "r²SCAN single point of a partly opened cut, in VASP, 13 runs (28 atoms): 197 to 463 s each on 32 vCPUs (AMD EPYC, Intel Xeon).", "PBEsol relaxation of the crystal, in VASP (1 atoms): 20 s on 16 vCPUs (AMD EPYC).", "PBEsol single point of the closed cell, in VASP, 2 runs (28 atoms): 141 to 165 s each on 32 vCPUs (AMD EPYC).", "PBEsol single point of a slab, in VASP, 4 runs (28 atoms): 73 to 204 s each on 32 vCPUs (AMD EPYC, Intel Xeon).", "PBEsol single point of a partly opened cut, in VASP, 2 runs (28 atoms): 100 to 276 s each on 32 vCPUs (AMD EPYC).", "RPBE relaxation of the crystal, in VASP (1 atoms): 23 s on 16 vCPUs (AMD EPYC).", "RPBE single point of the closed cell, in VASP, 2 runs (28 atoms): 101 to 176 s each on 32 vCPUs (AMD EPYC).", "RPBE single point of a slab, in VASP, 4 runs (28 atoms): 60 to 305 s each on 32 vCPUs (AMD EPYC, Intel Xeon).", "RPBE single point of a partly opened cut, in VASP, 2 runs (28 atoms): 137 to 166 s each on 32 vCPUs (AMD EPYC).", "r²SCAN+rVV10 single point of the closed cell, in VASP, 2 runs (28 atoms): 144 to 583 s each on 32 vCPUs (AMD EPYC, Intel Xeon).", "r²SCAN+rVV10 single point of a slab, in VASP, 4 runs (28 atoms): 183 to 460 s each on 32 vCPUs (AMD EPYC, Intel Xeon).", "r²SCAN+rVV10 single point of a partly opened cut, in VASP, 2 runs (28 atoms): 382 to 417 s each on 32 vCPUs (AMD EPYC).", "r²SCAN trial of moments, in VASP, 2 runs (28 atoms): 361 to 559 s each on 32 vCPUs (AMD EPYC).", "r²SCAN relaxation of the crystal with its guest, in VASP (28 atoms): 537 s on 32 vCPUs (Intel Xeon)."]}